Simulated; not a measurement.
{"material": "Pmn2₁ Cu₂MgSiSe₄(110) on P4/nmm BaHI(001)", "family": "junctions of semiconductors and insulators", "design": {"substrate": "BaHI", "film": "Cu2MgSiSe4", "fit": 1}, "method": "One abrupt interface between two stoichiometric slabs in vacuum, at 0 K, with the film strained to the substrate. Indices are on the axes of each space group's standard setting. Each crystal was relaxed beforehand in r²SCAN+rVV10 in VASP. The learned potential PET-MAD ranked its faces and endings, and with D3 chose the arrangement, and but for magnetic metals and some other magnets set the film's thinning and inner displacements and each slab's far face, which DFT holds as they are. r²SCAN+rVV10 in our DFT code (PAW, 480 eV, dipole correction) relaxed up to 6 Å on each side of the interface, and the same atoms of each slab alone, for up to three pairs of endings. The values are those of the pair with the highest work of separation less the cost of its two cuts, which is the potential's less what the bare slabs gain in DFT. Band edges are those of the unstrained bulk crystals in HSE06, plus any spin–orbit shift from r²SCAN in VASP, lined up by the atoms' potentials in each slab's middle, and followed to the interface along any field there.", "check_against_measurements": {"summary": "The valence offsets were compared with published measurements on 103 pairs, whatever face was measured, and the conduction offsets on 40, many of them derived from measured gaps. They were 0.91 and 0.93 eV off (root mean square). Half of the valence offsets were within 0.38 eV, but 19 missed by over 1 eV, and the worst by 3.9 eV. Sorted afterwards, those with a face that is said to be made neutral by a partly filled plane, or with a warning of a field, did no better than predicting no change, and those with a gap of over 6 eV were about 1.2 eV off. The work and the dipole are unchecked. About a fifth of the library was added after this comparison: most of its magnets, ordered alloys and semimetals, every crystal of over 24 atoms, and those with Pr, Nd or a noble gas.", "properties": {"valence offset": {"bar": "missed, with a mean error in a change of 0.92 eV, against a bar of 0.35 and 1.76 for predicting no change", "least_change_taken_as_resolved": "0.95 eV"}, "conduction offset": {"bar": "missed, with a mean error in a change of 0.70 eV, against a bar of 0.35 and 1.42 for predicting no change", "least_change_taken_as_resolved": "0.95 eV"}}}, "warnings": ["Nothing tests how far the two crystals would react in time, or whether this interface could be grown. Other faces, endings or oxygen contents can give very different values."], "caution": "Some of these results are doubtful; see the notes after them.", "substrate": {"formula": "BaHI", "space_group": "P4/nmm", "lattice_lengths_A": [4.715, 4.715, 7.7], "face": "(001)", "cells_in_the_ending": 1, "outer_planes_before_relaxing": "I, Ba at 1.3 Å, H₂ at 2.6 Å", "on_the_relaxed_bare_face": "each element's outermost atom lies at a depth of 0.0 Å for I, 1.4 Å for Ba and 2.7 Å for H", "hse06_gap_eV": 3.49, "r2scan_rvv10_gap_without_spin_orbit_coupling_eV": 3.06, "spin_orbit_coupling_included": true, "bare_ionisation_energy_eV": 6.1, "bare_electron_affinity_eV": 2.61}, "film": {"formula": "Cu2MgSiSe4", "space_group": "Pmn2_1", "lattice_lengths_A": [7.916, 6.763, 6.495], "face": "(110)", "cells_in_the_ending": 1, "outer_planes_before_relaxing": "MgSe, CuSe at 0.4 Å, CuSe at 1.3 Å, SiSe at 1.8 Å", "on_the_relaxed_bare_face": "each element's outermost atom lies at a depth of 0.0 Å for Se, 1.0 Å for Mg, 1.0 Å for Cu and 1.7 Å for Si", "note": "The lattice lengths are the unstrained crystal's, and the bare levels the strained film's.", "hse06_gap_eV": 2.12, "r2scan_rvv10_gap_without_spin_orbit_coupling_eV": 1.35, "spin_orbit_coupling_included": true, "bare_ionisation_energy_eV": 5.63, "bare_electron_affinity_eV": 3.51}, "fit": "2 cells of Cu₂MgSiSe₄(110) on 6 of BaHI(001), with [001] along [110], in 133.4 Å² and 268 atoms; the film is strained by +2.7% and −3.9% in the plane and +0.9% along its normal", "values": {"valence_offset_eV": 0.79, "conduction_offset_eV": -0.58, "work_of_separation_J_per_m2": 0.18, "shortest_distance_across_A": 2.87, "interface_dipole_eV": 0.32, "alignment": "straddling (type I), with the lower conduction edge in Cu₂MgSiSe₄ and the higher valence edge in Cu₂MgSiSe₄"}, "standard_errors": {}, "definitions": {"valence_offset_eV": "The film's valence edge less the substrate's.", "conduction_offset_eV": "The film's conduction edge less the substrate's.", "work_of_separation_J_per_m2": "The energy to part the interface into two relaxed slabs, with the film still strained.", "shortest_distance_across_A": "The shortest distance between an atom of the substrate and one of the film.", "interface_dipole_eV": "How far joining raises the film's levels against the substrate's, from where a common vacuum level puts them."}, "search": ["the learned potential PET-MAD, with D3's dispersion, relaxed 32 placings, and has a work of separation of 0.18 J/m² for this one", "BaHI ends, before relaxing and in one cell of its face, in I, Ba at 1.3 Å, H₂ at 2.6 Å", "Cu₂MgSiSe₄ ends, before relaxing and in one cell of its face, in MgSe, CuSe at 0.4 Å, CuSe at 1.3 Å, SiSe at 1.8 Å"], "other_endings": [], "bonding": "shortest distance across 2.87 Å (Mg–I, the film's atom first); contacts within 1.17 times their covalent radii and 0.7 Å of both atoms' shortest: Mg–I 0.7 per nm² at 2.87 Å, Se–Ba 0.7 per nm² at 3.85 Å", "structure": {"cell_A": [[4.715, 4.715, 0.0], [-14.144, 14.144, 0.0], [0.0, 0.0, 61.44]], "symbols": "I Ba H H Ba I I Ba H H Ba I I Ba H H Ba I I Ba H H Ba I I Ba H H Ba I I Ba H H Ba I I Ba H H Ba I I Ba H H Ba I I Ba H H Ba I I Ba H H Ba I I Ba H H Ba I I Ba H H Ba I I Ba H H Ba I I Ba H H Ba I I Ba H H Ba I I Ba H H Ba I I Ba H H Ba I I Ba H H Ba I Mg Se Cu Se Cu Se Si Se Se Si Se Cu Se Cu Se Mg Mg Se Cu Se Cu Se Si Se Se Si Se Cu Se Cu Se Mg Mg Se Cu Se Cu Se Si Se Se Si Se Cu Se Cu Se Mg Mg Se Cu Se Cu Se Si Se Se Si Se Cu Se Cu Se Mg Mg Se Cu Se Cu Se Si Se Se Si Se Cu Se Cu Se Mg Mg Se Cu Se Cu Se Si Se Se Si Se Cu Se Cu Se Mg Mg Se Cu Se Cu Se Si Se Se Si Se Cu Se Cu Se Mg Mg Se Cu Se Cu Se Si Se Se Si Se Cu Se Cu Se Mg Mg Se Cu Se Cu Se Si Se Se Si Se Cu Se Cu Se Mg Mg Se Cu Se Cu Se Si Se Se Si Se Cu Se Cu Se Mg", "substrate_atoms": 108, "positions_from_the_learned_potential_A": [[-7.07, 9.43, 6.54], [-9.43, 11.79, 7.96], [-4.71, 14.14, 9.25], [-7.08, 11.78, 9.26], [-7.08, 9.43, 10.58], [-9.43, 11.79, 11.85], [-7.07, 9.43, 14.29], [-9.43, 11.79, 15.59], [-4.71, 14.14, 16.92], [-7.07, 11.79, 16.92], [-7.07, 9.43, 18.25], [-9.43, 11.79, 19.55], [-7.07, 9.43, 21.99], [-9.4, 11.81, 23.33], [-9.38, 9.47, 24.68], [-7.01, 11.85, 24.69], [-6.97, 9.53, 26.06], [-9.37, 11.9, 27.32], [-7.07, 14.14, 6.54], [-9.43, 16.5, 7.96], [-9.43, 14.14, 9.25], [-7.08, 16.5, 9.26], [-7.08, 14.15, 10.58], [-9.43, 16.5, 11.85], [-7.07, 14.14, 14.29], [-9.43, 16.5, 15.59], [-9.43, 14.14, 16.92], [-7.07, 16.5, 16.92], [-7.07, 14.14, 18.25], [-9.43, 16.5, 19.55], [-7.07, 14.14, 21.99], [-9.41, 16.48, 23.28], [-9.39, 14.16, 24.64], [-11.75, 11.79, 24.64], [-7.05, 14.23, 26.02], [-9.44, 16.54, 27.32], [-2.36, 4.71, 6.54], [-4.71, 7.07, 7.96], [0.0, 9.43, 9.25], [-2.36, 7.07, 9.26], [-2.36, 4.72, 10.58], [-4.71, 7.07, 11.85], [-2.36, 4.71, 14.29], [-4.71, 7.07, 15.59], [-0.0, 9.43, 16.92], [-2.36, 7.07, 16.92], [-2.36, 4.71, 18.25], [-4.71, 7.07, 19.55], [-2.36, 4.71, 21.99], [-4.73, 7.1, 23.3], [-0.03, 9.42, 24.54], [-2.39, 7.07, 24.54], [-2.4, 4.67, 25.8], [-4.68, 7.03, 27.17], [-2.36, 9.43, 6.54], [-4.71, 11.79, 7.96], [-4.71, 9.43, 9.25], [-2.36, 11.78, 9.26], [-2.36, 9.43, 10.58], [-4.71, 11.79, 11.85], [-2.36, 9.43, 14.29], [-4.71, 11.79, 15.59], [-4.71, 9.43, 16.92], [-2.36, 11.79, 16.92], [-2.36, 9.43, 18.25], [-4.71, 11.79, 19.55], [-2.36, 9.43, 21.99], [-4.7, 11.84, 23.28], [-4.71, 9.51, 24.64], [-7.09, 7.13, 24.63], [-2.32, 9.41, 25.85], [-4.52, 11.93, 27.26], [-11.79, 14.14, 6.54], [-0.0, 2.36, 7.96], [-9.43, 18.86, 9.25], [2.35, 2.35, 9.26], [-11.79, 14.15, 10.58], [-0.0, 2.36, 11.85], [-11.79, 14.14, 14.29], [-0.0, 2.36, 15.59], [0.0, 0.0, 16.92], [2.36, 2.36, 16.92], [-11.79, 14.14, 18.25], [-0.0, 2.36, 19.55], [-11.79, 14.14, 21.99], [-0.02, 2.31, 23.27], [-9.42, 18.77, 24.54], [-11.77, 16.43, 24.57], [-11.78, 14.15, 25.97], [-0.16, 2.23, 26.9], [2.36, 4.71, 6.54], [-0.0, 7.07, 7.96], [0.0, 4.71, 9.25], [2.35, 7.07, 9.26], [2.35, 4.72, 10.58], [0.0, 7.07, 11.85], [2.36, 4.71, 14.29], [0.0, 7.07, 15.59], [-0.0, 4.71, 16.92], [2.36, 7.07, 16.92], [2.36, 4.71, 18.25], [0.0, 7.07, 19.55], [2.36, 4.71, 21.99], [-0.02, 7.05, 23.24], [-0.04, 4.67, 24.51], [2.28, 7.02, 24.5], [2.3, 4.63, 25.81], [-0.06, 6.98, 27.08], [-10.48, 12.75, 53.84], [-7.7, 16.23, 54.9], [-6.95, 14.28, 53.83], [-8.04, 12.23, 54.25], [1.0, 1.3, 52.9], [4.1, 4.57, 53.67], [-9.1, 16.74, 53.17], [-10.8, 15.15, 53.13], [-5.1, 14.3, 52.36], [-8.21, 11.26, 52.22], [0.93, 3.36, 51.8], [2.75, 5.0, 51.77], [-8.0, 16.84, 51.11], [-10.9, 13.75, 51.15], [-8.78, 12.74, 50.56], [-6.91, 14.56, 50.55], [0.78, 2.17, 49.58], [3.63, 5.06, 49.57], [-9.52, 17.08, 49.19], [-11.07, 15.24, 49.14], [-8.78, 11.6, 48.43], [-5.77, 14.63, 48.21], [2.18, 5.49, 47.85], [0.51, 3.91, 47.73], [-8.11, 17.25, 47.24], [-11.23, 14.19, 47.1], [-9.16, 13.31, 46.73], [-7.49, 15.03, 46.54], [3.23, 5.63, 45.82], [0.33, 2.49, 45.78], [-11.67, 15.65, 45.4], [-9.83, 17.48, 45.37], [-9.28, 12.22, 44.39], [-6.43, 15.12, 44.38], [1.64, 5.92, 44.0], [0.09, 4.08, 43.95], [-11.76, 14.59, 43.24], [-8.76, 17.62, 43.02], [-7.87, 15.55, 42.66], [-9.55, 13.96, 42.54], [3.05, 6.09, 42.05], [-0.07, 3.03, 41.91], [2.0, 2.15, 41.54], [3.67, 3.87, 41.35], [-6.82, 15.69, 40.62], [-9.73, 12.55, 40.59], [-7.59, 11.56, 40.21], [-5.74, 13.39, 40.18], [-12.26, 15.21, 39.2], [-9.41, 18.1, 39.19], [-8.41, 15.98, 38.81], [-9.97, 14.13, 38.76], [-0.6, 3.43, 38.05], [2.4, 6.46, 37.83], [3.29, 4.39, 37.47], [1.62, 2.8, 37.35], [-7.01, 16.14, 36.86], [-10.12, 13.08, 36.72], [-8.05, 12.2, 36.35], [-6.38, 13.93, 36.16], [4.34, 4.53, 35.43], [-12.71, 15.53, 35.4], [-10.58, 14.53, 35.02], [-8.77, 16.35, 35.06], [-8.24, 11.03, 34.03], [-5.32, 13.85, 33.97], [2.89, 4.78, 33.46], [1.26, 2.97, 33.57], [-10.71, 13.61, 32.81], [-7.6, 16.48, 32.79], [-6.83, 14.37, 32.33], [-8.52, 12.8, 32.19], [4.31, 4.93, 31.46], [1.19, 1.92, 31.51], [-11.05, 15.05, 30.92], [-9.6, 16.71, 31.61], [-5.96, 14.6, 30.23], [-8.66, 11.04, 30.61], [0.75, 3.5, 29.92], [1.92, 5.45, 30.96], [-3.41, 5.68, 53.84], [-0.63, 9.16, 54.9], [0.12, 7.21, 53.83], [-0.97, 5.16, 54.25], [-6.07, 8.37, 52.9], [-2.97, 11.64, 53.67], [-2.03, 9.66, 53.17], [-3.73, 8.08, 53.13], [1.98, 7.23, 52.36], [-1.14, 4.19, 52.22], [-6.14, 10.43, 51.8], [-4.32, 12.07, 51.77], [-0.93, 9.77, 51.11], [-3.83, 6.68, 51.15], [-1.71, 5.67, 50.56], [0.16, 7.49, 50.55], [-6.29, 9.24, 49.58], [-3.44, 12.14, 49.57], [-2.44, 10.01, 49.19], [-4.0, 8.17, 49.14], [-1.71, 4.53, 48.43], [1.3, 7.56, 48.21], [-4.89, 12.56, 47.85], [-6.56, 10.98, 47.73], [-1.04, 10.18, 47.24], [-4.16, 7.12, 47.1], [-2.08, 6.24, 46.73], [-0.41, 7.96, 46.54], [-3.84, 12.7, 45.82], [-6.74, 9.56, 45.78], [-4.6, 8.58, 45.4], [-2.76, 10.41, 45.37], [-2.21, 5.15, 44.39], [0.65, 8.05, 44.38], [-5.43, 12.99, 44.0], [-6.98, 11.15, 43.95], [-4.69, 7.52, 43.24], [-1.69, 10.55, 43.02], [-0.8, 8.47, 42.66], [-2.47, 6.89, 42.54], [-4.02, 13.16, 42.05], [-7.14, 10.1, 41.91], [-5.07, 9.22, 41.54], [-3.4, 10.95, 41.35], [0.25, 8.61, 40.62], [-2.65, 5.47, 40.59], [-0.51, 4.49, 40.21], [1.33, 6.32, 40.18], [-5.19, 8.14, 39.2], [-2.34, 11.03, 39.19], [-1.34, 8.91, 38.81], [-2.89, 7.06, 38.76], [-7.67, 10.5, 38.05], [-4.67, 13.53, 37.83], [-3.79, 11.46, 37.47], [-5.46, 9.87, 37.35], [0.06, 9.07, 36.86], [-3.05, 6.01, 36.72], [-0.98, 5.13, 36.35], [0.69, 6.86, 36.16], [-2.73, 11.6, 35.43], [-5.64, 8.46, 35.4], [-3.51, 7.5, 35.06], [-1.72, 9.3, 35.12], [-1.04, 4.08, 33.99], [1.85, 6.92, 34.02], [-4.28, 11.71, 33.49], [-5.95, 9.96, 33.5], [-3.59, 6.66, 32.85], [-0.57, 9.6, 32.88], [0.32, 7.58, 32.43], [-1.33, 5.97, 32.26], [-2.97, 11.91, 31.46], [-6.05, 8.85, 31.46], [-4.05, 7.97, 30.94], [-2.63, 9.59, 31.77], [1.32, 7.83, 30.4], [-1.33, 4.11, 30.8], [-6.65, 10.22, 29.72], [-5.08, 12.22, 30.1]], "relaxed_positions_A": [[-7.07, 9.43, 6.54], [-9.43, 11.79, 7.96], [-4.71, 14.14, 9.25], [-7.08, 11.78, 9.26], [-7.08, 9.43, 10.58], [-9.43, 11.79, 11.85], [-7.07, 9.43, 14.29], [-9.43, 11.79, 15.59], [-4.71, 14.14, 16.92], [-7.07, 11.79, 16.92], [-7.07, 9.43, 18.25], [-9.43, 11.79, 19.55], [-7.07, 9.43, 21.99], [-9.4, 11.81, 23.31], [-9.38, 9.47, 24.67], [-6.99, 11.85, 24.67], [-6.98, 9.52, 26.01], [-9.36, 11.91, 27.36], [-7.07, 14.14, 6.54], [-9.43, 16.5, 7.96], [-9.43, 14.14, 9.25], [-7.08, 16.5, 9.26], [-7.08, 14.15, 10.58], [-9.43, 16.5, 11.85], [-7.07, 14.14, 14.29], [-9.43, 16.5, 15.59], [-9.43, 14.14, 16.92], [-7.07, 16.5, 16.92], [-7.07, 14.14, 18.25], [-9.43, 16.5, 19.55], [-7.07, 14.14, 21.99], [-9.42, 16.48, 23.26], [-9.39, 14.15, 24.63], [-11.75, 11.79, 24.63], [-7.06, 14.24, 26.0], [-9.46, 16.54, 27.34], [-2.36, 4.71, 6.54], [-4.71, 7.07, 7.96], [0.0, 9.43, 9.25], [-2.36, 7.07, 9.26], [-2.36, 4.72, 10.58], [-4.71, 7.07, 11.85], [-2.36, 4.71, 14.29], [-4.71, 7.07, 15.59], [0.0, 9.43, 16.92], [-2.36, 7.07, 16.92], [-2.36, 4.71, 18.25], [-4.71, 7.07, 19.55], [-2.36, 4.71, 21.99], [-4.73, 7.09, 23.3], [-0.04, 9.42, 24.54], [-2.39, 7.07, 24.54], [-2.41, 4.67, 25.79], [-4.7, 7.03, 27.21], [-2.36, 9.43, 6.54], [-4.71, 11.79, 7.96], [-4.71, 9.43, 9.25], [-2.36, 11.78, 9.26], [-2.36, 9.43, 10.58], [-4.71, 11.79, 11.85], [-2.36, 9.43, 14.29], [-4.71, 11.79, 15.59], [-4.71, 9.43, 16.92], [-2.36, 11.79, 16.92], [-2.36, 9.43, 18.25], [-4.71, 11.79, 19.55], [-2.36, 9.43, 21.99], [-4.69, 11.84, 23.26], [-4.69, 9.52, 24.64], [-7.09, 7.12, 24.63], [-2.32, 9.4, 25.88], [-4.51, 11.95, 27.3], [-11.79, 14.14, 6.54], [-0.0, 2.36, 7.96], [-9.43, 18.86, 9.25], [2.35, 2.35, 9.26], [-11.79, 14.15, 10.58], [0.0, 2.36, 11.85], [-11.79, 14.14, 14.29], [0.0, 2.36, 15.59], [0.0, 0.0, 16.92], [2.36, 2.36, 16.92], [-11.79, 14.14, 18.25], [0.0, 2.36, 19.55], [-11.79, 14.14, 21.99], [-0.03, 2.31, 23.26], [-9.42, 18.77, 24.53], [-11.77, 16.43, 24.55], [-11.79, 14.14, 25.92], [-0.16, 2.22, 26.9], [2.36, 4.71, 6.54], [-0.0, 7.07, 7.96], [0.0, 4.71, 9.25], [2.35, 7.07, 9.26], [2.35, 4.72, 10.58], [0.0, 7.07, 11.85], [2.36, 4.71, 14.29], [0.0, 7.07, 15.59], [0.0, 4.71, 16.92], [2.36, 7.07, 16.92], [2.36, 4.71, 18.25], [0.0, 7.07, 19.55], [2.36, 4.71, 21.99], [-0.03, 7.05, 23.24], [-0.05, 4.68, 24.5], [2.28, 7.03, 24.49], [2.3, 4.63, 25.78], [-0.06, 6.95, 27.12], [-10.48, 12.76, 53.9], [-7.69, 16.24, 54.95], [-6.94, 14.29, 53.89], [-8.03, 12.24, 54.31], [1.0, 1.31, 52.96], [4.1, 4.58, 53.72], [-9.09, 16.75, 53.23], [-10.79, 15.16, 53.18], [-5.09, 14.31, 52.42], [-8.2, 11.27, 52.27], [0.94, 3.37, 51.86], [2.76, 5.01, 51.83], [-7.99, 16.85, 51.16], [-10.9, 13.76, 51.2], [-8.77, 12.75, 50.61], [-6.9, 14.57, 50.61], [0.78, 2.18, 49.63], [3.64, 5.07, 49.62], [-9.51, 17.09, 49.25], [-11.06, 15.25, 49.2], [-8.77, 11.61, 48.49], [-5.77, 14.64, 48.27], [2.19, 5.5, 47.91], [0.52, 3.92, 47.79], [-8.11, 17.26, 47.29], [-11.22, 14.2, 47.16], [-9.15, 13.32, 46.79], [-7.48, 15.05, 46.59], [3.24, 5.64, 45.87], [0.34, 2.5, 45.84], [-11.67, 15.66, 45.46], [-9.83, 17.49, 45.43], [-9.27, 12.24, 44.44], [-6.42, 15.13, 44.43], [1.65, 5.93, 44.05], [0.1, 4.09, 44.01], [-11.76, 14.6, 43.29], [-8.75, 17.63, 43.08], [-7.87, 15.56, 42.72], [-9.54, 13.97, 42.6], [3.05, 6.1, 42.1], [-0.06, 3.04, 41.97], [2.01, 2.16, 41.6], [3.68, 3.89, 41.4], [-6.82, 15.7, 40.68], [-9.72, 12.56, 40.65], [-7.58, 11.57, 40.27], [-5.74, 13.4, 40.24], [-12.26, 15.22, 39.25], [-9.4, 18.11, 39.24], [-8.41, 15.99, 38.86], [-9.96, 14.14, 38.81], [-0.6, 3.44, 38.1], [2.41, 6.47, 37.89], [3.29, 4.4, 37.53], [1.62, 2.81, 37.41], [-7.0, 16.15, 36.91], [-10.12, 13.1, 36.78], [-8.05, 12.21, 36.41], [-6.38, 13.94, 36.21], [4.34, 4.54, 35.49], [-12.7, 15.54, 35.46], [-10.58, 14.53, 35.06], [-8.76, 16.35, 35.1], [-8.25, 11.04, 34.08], [-5.32, 13.85, 34.02], [2.9, 4.75, 33.53], [1.24, 2.99, 33.64], [-10.69, 13.56, 32.87], [-7.6, 16.48, 32.83], [-6.82, 14.38, 32.37], [-8.5, 12.79, 32.23], [4.3, 4.96, 31.53], [1.19, 1.94, 31.58], [-11.03, 15.06, 31.04], [-9.6, 16.75, 31.66], [-5.97, 14.6, 30.27], [-8.68, 11.07, 30.59], [0.77, 3.47, 29.95], [1.9, 5.42, 31.02], [-3.41, 5.69, 53.9], [-0.62, 9.17, 54.95], [0.13, 7.22, 53.89], [-0.96, 5.17, 54.31], [-6.07, 8.38, 52.96], [-2.97, 11.65, 53.72], [-2.02, 9.68, 53.23], [-3.72, 8.09, 53.18], [1.98, 7.24, 52.42], [-1.13, 4.2, 52.27], [-6.13, 10.44, 51.86], [-4.31, 12.08, 51.83], [-0.92, 9.78, 51.16], [-3.83, 6.69, 51.2], [-1.7, 5.68, 50.61], [0.17, 7.5, 50.61], [-6.29, 9.25, 49.63], [-3.44, 12.15, 49.62], [-2.44, 10.02, 49.25], [-3.99, 8.18, 49.2], [-1.7, 4.54, 48.49], [1.3, 7.57, 48.27], [-4.88, 12.57, 47.91], [-6.56, 10.99, 47.79], [-1.03, 10.19, 47.29], [-4.15, 7.13, 47.16], [-2.08, 6.25, 46.79], [-0.41, 7.97, 46.59], [-3.83, 12.71, 45.87], [-6.74, 9.57, 45.84], [-4.6, 8.59, 45.46], [-2.75, 10.42, 45.43], [-2.2, 5.16, 44.44], [0.65, 8.06, 44.43], [-5.42, 13.0, 44.05], [-6.98, 11.16, 44.01], [-4.68, 7.53, 43.29], [-1.68, 10.56, 43.08], [-0.8, 8.49, 42.72], [-2.47, 6.9, 42.6], [-4.02, 13.17, 42.1], [-7.13, 10.11, 41.97], [-5.06, 9.23, 41.6], [-3.39, 10.96, 41.4], [0.26, 8.62, 40.68], [-2.65, 5.48, 40.65], [-0.51, 4.5, 40.27], [1.33, 6.33, 40.24], [-5.18, 8.15, 39.25], [-2.33, 11.04, 39.24], [-1.33, 8.92, 38.86], [-2.89, 7.07, 38.81], [-7.67, 10.51, 38.1], [-4.66, 13.54, 37.89], [-3.78, 11.47, 37.53], [-5.45, 9.88, 37.41], [0.07, 9.08, 36.91], [-3.05, 6.02, 36.78], [-0.97, 5.14, 36.41], [0.7, 6.87, 36.21], [-2.73, 11.61, 35.49], [-5.63, 8.47, 35.46], [-3.51, 7.49, 35.1], [-1.72, 9.31, 35.17], [-1.06, 4.09, 34.05], [1.84, 6.92, 34.08], [-4.27, 11.69, 33.54], [-5.95, 9.97, 33.57], [-3.59, 6.62, 32.88], [-0.57, 9.6, 32.91], [0.34, 7.59, 32.48], [-1.32, 5.97, 32.29], [-2.98, 11.96, 31.53], [-6.04, 8.89, 31.52], [-4.04, 7.99, 31.01], [-2.63, 9.65, 31.78], [1.35, 7.81, 30.45], [-1.3, 4.12, 30.82], [-6.63, 10.23, 29.77], [-5.05, 12.24, 30.1]], "largest_force_eV_per_A": 0.031}, "notes_on_the_results": {"warnings": ["The joined cell has rearranged, moving an atom of Mg in Cu₂MgSiSe₄ by 1.3 Å, and another search could end elsewhere."]}, "run_times": ["structure search with the learned potential PET-MAD and D3 (268 atoms): 540 s on 16 vCPUs (AMD EPYC).", "r²SCAN+rVV10 potentials and edges of a bulk crystal in our DFT code, 2 runs (6 to 16 atoms): 5 to 14 s each on 16 vCPUs (AMD EPYC, Intel Xeon).", "HSE06 band edges of a bulk crystal in our DFT code, 2 runs (6 to 16 atoms): 8 to 12 s each on 16 vCPUs (AMD EPYC, Intel Xeon).", "r²SCAN+rVV10 relaxation of a slab in our DFT code (268 atoms): 1,115 s on 60 vCPUs (AMD EPYC).", "r²SCAN+rVV10 single point of a slab in our DFT code (268 atoms): 513 s on 60 vCPUs (Intel Xeon).", "r²SCAN+rVV10 relaxation of a slab in our DFT code, 2 runs (108 to 160 atoms): 281 to 457 s each on 16 vCPUs (AMD EPYC).", "r²SCAN+rVV10 single point of a slab in our DFT code, 2 runs (108 to 160 atoms): 118 to 233 s each on 16 vCPUs (AMD EPYC)."]}